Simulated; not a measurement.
{"series": "Pairs of Ca on a site of Ga with a defect on a site of Ga in wurtzite GaN, at the charge -1", "what_changes": "the partner", "about": "These values are gathered from the members' own records, and the series may have further members that aren't given here. A pair of members is compared in the methods that have both. The methods disagree on it if two put it in opposite orders, each by more than any stated margin, and it's otherwise too close to tell if one is within that margin. Signs are counted likewise. A percentage is null where the mean size is within the margin. Agreement between methods doesn't show that they're right.", "quantities": [{"quantity": "the relaxation volume with the Fermi level tied to the valence band's edge, in Å³", "methods_and_checks": ["Plane-wave PAW DFT, from supercells' stresses, with each method on its own lattice. Against measurements, and as a share of their mean size, HSE06 missed the volumes of 12 dopants in Si, Ge, GaAs and diamond by 20% on average, the pressure shifts of 16 levels in Si, Ge, GaAs and InP by 19%, and the traceless dipoles of 6 defects in Si and diamond by 26%, with every clear sign right. Most of those levels' shifts are largely the band's own. No other host was checked, and so no oxide or nitride."], "members": [{"member": "B on a site of Ga", "HSE06": 2.3, "DD-r²SCAN": 2.4, "r²SCAN": 2.1}, {"member": "Be on a site of Ga", "HSE06": 3.6, "DD-r²SCAN": 3.8, "r²SCAN": 3.3}, {"member": "Ca on a site of Ga", "HSE06": 22.4, "DD-r²SCAN": 22.2, "r²SCAN": 21.9}, {"member": "Cd on a site of Ga", "HSE06": 19.6, "DD-r²SCAN": 19.4, "r²SCAN": 19.1, "HSEsol": 18.6}, {"member": "Fe on a site of Ga", "HSE06": 12.0, "DD-r²SCAN": 12.1, "r²SCAN": 11.7, "HSEsol": 11.5}, {"member": "Mg on a site of Ga", "HSE06": 14.0, "DD-r²SCAN": 13.9, "r²SCAN": 13.6}, {"member": "Mn on a site of Ga", "HSE06": 12.3, "DD-r²SCAN": 12.4, "r²SCAN": 11.9}, {"member": "Zn on a site of Ga", "HSE06": 12.7, "DD-r²SCAN": 12.5, "r²SCAN": 11.9}], "agreement": {"margin": 0.7, "all methods": {"on_each_member's_sign": {"agree": 8, "disagree": 0}, "on_each_pair's_order": {"agree": 25, "disagree": 0, "too_close_to_tell": 3}}, "DD-r²SCAN against HSE06": {"on_each_member's_sign": {"agree": 8, "disagree": 0}, "on_each_pair's_order": {"agree": 25, "disagree": 0, "too_close_to_tell": 3}, "mean_difference": -0.025, "mean_absolute_difference_as_percent_of_the_mean_size": 1.2, "mean_absolute_difference_in_changes_between_members_as_percent_of_their_mean_size": 2.4}, "r²SCAN against HSE06": {"on_each_member's_sign": {"agree": 8, "disagree": 0}, "on_each_pair's_order": {"agree": 25, "disagree": 0, "too_close_to_tell": 3}, "mean_difference": -0.425, "mean_absolute_difference_as_percent_of_the_mean_size": 3.4, "mean_absolute_difference_in_changes_between_members_as_percent_of_their_mean_size": 2.6}, "HSEsol against HSE06": {"on_each_member's_sign": {"agree": 2, "disagree": 0}, "on_each_pair's_order": {"agree": 1, "disagree": 0}, "mean_difference": -0.75, "mean_absolute_difference_as_percent_of_the_mean_size": 4.7, "mean_absolute_difference_in_changes_between_members_as_percent_of_their_mean_size": 6.6}}}]}